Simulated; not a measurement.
{"subject": "a clean grain boundary", "material": "WSi2 (C11b)", "boundary": "(112)[1-10] symmetric tilt boundary", "method": "Plane-wave PAW DFT in our DFT code, at 0 K, without vibrations or spin–orbit coupling. The cell is a periodic bicrystal of 42 atoms, with two equivalent boundaries about 14 Å apart. r²SCAN relaxed its atoms (to 0.01 eV/Å, from a shaken start in place of the program's test for saddles) and its third vector, with the other two held at r²SCAN's bulk lattice. The boundary's energy is the bicrystal's excess over the perfect crystal, on the same k-points in the plane. The work of separation is the energy to part one boundary into two faces in the same repeat, so it has no plastic work and no larger reconstruction. The faces are as the cut leaves them, and may keep part of the boundary. r²SCAN relaxed the faces on a coarser mesh, and their energy is on the bicrystal's. The values in PBEsol and RPBE are single points on r²SCAN's structures, scaled evenly to each method's own bulk volume. The bicrystal's mesh has 160 k-points, a Gaussian smearing of 0.15 eV is extrapolated to none, and the smooth cutoff's middle is 450 eV in r²SCAN, 450 eV in PBEsol and 450 eV in RPBE. The search for lower electronic states was on for these energies.", "search": "Potentials only proposed the structures. 8,055 trials, many with annealing, varied the grains' slide and the boundary's number of atoms, in repeats of up to 4 coincidence cells, at the crystal's own composition. Most ran on the learned potential NEP89, and the learned potential PET-MAD ranked the best. The first two searches, which were independent, ended on the same energy. r²SCAN relaxed 5 candidates, and this is the lowest that ended soundly, or the simplest within 0.003 J/m² plus 0.7% of it. The cut is the weakest that the potential found among 24 flat and wavy ones.", "lab_check": "Our energies of conducting compounds' boundaries have no lab check, as we found no usable measurement.", "our_tests": "These are of samples from all our crystals. Of 62 boundaries searched again, about three times as long and from other seeds, 4 fell by 3 to 5% in energy and no other by over 1%. In 30, grains 1.7 times as thick changed the energy by 1.3% on average (at most 6.5%), and the excess volume by 0.03 Å (10% of its mean). Relaxing 13 again, with no symmetry and the program's own tolerances and test for saddles, left 12 within 0.5%, while one grain of the other transformed. On six, VASP's r²SCAN was within 3% of our DFT code's in the work of separation, and in the energy within 4%, or 0.003 J/m² for a twin of 0.02.", "doubts": ["Its work of separation is an upper bound, as a larger repeat or a further search may find a weaker cut."], "geometry": {"relation": "The upper grain is the lower one turned by 180° about the boundary's normal.", "disorientation_deg": 60, "lower_grain's_directions": {"x": "[1-10]", "y": "[11-1]"}, "r²SCAN_lattice_constants_A": [3.212, 3.212, 7.804], "in_series": ["symmetric tilt about [1-10], at 120° (the tilt angle, which is 0° on (001))", "twins by 180° about the boundary's normal"]}, "boundary_energy_J_m2": {"r²SCAN": 1.663, "PBEsol": 1.726, "RPBE": 1.518}, "work_of_separation_J_m2": {"r²SCAN": 3.43, "PBEsol": 3.8, "RPBE": 2.89}, "agreement": "The methods agree on the sign of the boundary's energy, and span 13% of r²SCAN's value. The methods agree on the sign of the work of separation, and span 27% of r²SCAN's value.", "r²SCAN_form": {"about": "A bond joins unlike atoms within 3.27 Å, so any between like atoms go uncounted. An atom is disturbed if its nearest shells, of twelve or more atoms, lie, as a root mean square, over a tenth of the shortest bond from their places in either grain. A hole's radius is the distance from its middle to the nearest nucleus. Counts are for one boundary.", "excess_volume_A3_per_A2": 0.39, "repeat_in_coincidence_cells": 1, "repeat's_area_A2": 20.5, "the_boundary's_plane_is": "a mirror", "disturbed_atoms_per_nm2": 34.1, "net_bonds_missing_per_nm2": 9.8, "bonds_cut_in_separation_per_nm2": 24.4, "shortest_distances_A": {"bicrystal": {"Si–Si": 2.24, "Si–W": 2.46, "W–W": 3.16}, "bulk": {"Si–Si": 2.58, "Si–W": 2.61, "W–W": 3.21}}, "roomiest_hole's_radius_A": {"bicrystal": 2.3, "bulk": 1.74}}, "r²SCAN_sites": {"about": "The 6 most disturbed of the boundary's unlike sites, and then the bulk's.", "columns": ["element", "height_over_the_boundary_A", "in_each_repeat", "bonds", "shortest_bond_A", "mean_bond_A", "voronoi_volume_A3", "bader_charge_e"], "rows": [["W", 0.0, 1, 10, 2.59, 2.7, 15.7, 0.35], ["Si", 1.12, 2, 4, 2.46, 2.62, 14.0, -0.16], ["Si", 1.34, 2, 5, 2.59, 2.66, 14.6, -0.16], ["W", 2.21, 2, 9, 2.46, 2.59, 14.6, 0.13], ["Si", 2.76, 2, 5, 2.6, 2.64, 13.7, -0.07], ["Si", 3.56, 2, 5, 2.55, 2.6, 13.0, -0.01], ["W", "bulk", null, 10, 2.61, 2.61, 13.4, 0.1], ["Si", "bulk", null, 5, 2.61, 2.61, 13.4, -0.05]]}, "r²SCAN_other_forms": [{"repeat_in_coincidence_cells": 4, "boundary_energy_J_m2": 1.706, "excess_volume_A3_per_A2": 0.36}, {"repeat_in_coincidence_cells": 2, "boundary_energy_J_m2": 1.754, "excess_volume_A3_per_A2": 0.32}], "r²SCAN_structure": {"about": "The relaxed bicrystal, in Cartesian Å. One boundary lies at z = 14.13, and the other at about 0.", "cell": [[4.542, 0.0, 0.0], [0.0, 4.515, 0.0], [0.0, 0.0, 28.266]], "atoms": ["W 1.14 0.50 0.00", "Si 3.41 3.99 1.12", "Si 1.14 2.72 1.34", "W 3.41 1.68 2.21", "Si 1.14 0.54 2.76", "Si 3.41 3.94 3.56", "W 1.14 2.81 4.10", "Si 3.41 1.69 4.76", "Si 1.14 0.55 5.42", "W 3.41 3.95 6.11", "Si 1.14 2.83 6.72", "Si 3.41 1.69 7.41", "W 1.14 0.57 8.03", "Si 3.41 3.97 8.71", "Si 1.14 2.83 9.37", "W 3.41 1.71 10.03", "Si 1.14 0.57 10.58", "Si 3.41 3.97 11.37", "W 1.14 2.84 11.92", "Si 3.41 1.80 12.79", "Si 1.14 0.52 13.01", "W 3.41 4.02 14.13", "Si 1.14 0.52 15.25", "Si 3.41 1.80 15.47", "W 1.14 2.84 16.34", "Si 3.41 3.97 16.90", "Si 1.14 0.57 17.69", "W 3.41 1.71 18.23", "Si 1.14 2.83 18.89", "Si 3.41 3.97 19.56", "W 1.14 0.57 20.24", "Si 3.41 1.69 20.85", "Si 1.14 2.83 21.55", "W 3.41 3.95 22.16", "Si 1.14 0.55 22.84", "Si 3.41 1.69 23.51", "W 1.14 2.81 24.17", "Si 3.41 3.94 24.71", "Si 1.14 0.54 25.50", "W 3.41 1.68 26.05", "Si 1.14 2.72 26.92", "Si 3.41 3.99 27.15"]}, "run_times": ["search for the boundary's low forms, on the learned potential NEP89 (in LAMMPS) and the learned potential PET-MAD, 5 runs: 1,186 to 1,501 s each on 16 vCPUs (AMD EPYC, Intel Xeon).", "r²SCAN relaxation of the bulk, in our DFT code (3 atoms): 136 s on 16 vCPUs (AMD EPYC).", "r²SCAN relaxation of one form of the boundary, with single points of it and of the perfect crystal, in our DFT code, 4 runs (42 to 120 atoms): 62 to 179 s each on 16 vCPUs (AMD EPYC).", "r²SCAN relaxation of one form of the boundary, with single points of it and of the perfect crystal, in our DFT code (168 atoms): 153 s on 32 vCPUs (AMD EPYC).", "choice of the supercell (168 atoms): 2 s on 16 vCPUs (Intel Xeon).", "r²SCAN relaxation of the boundary's supercell, in our DFT code, 2 runs (168 atoms): 25 to 77 s each on 16 vCPUs (AMD EPYC).", "search for the weakest cut, on the learned potential PET-MAD (42 atoms): 45 s on 16 vCPUs (AMD EPYC).", "r²SCAN relaxation and single point of the cleaved cell, in our DFT code (42 atoms): 148 s on 16 vCPUs (AMD EPYC).", "r²SCAN single points of the bicrystal and the perfect crystal, in our DFT code, 2 runs (21 to 96 atoms): 148 to 199 s each on 16 vCPUs (AMD EPYC).", "PBEsol relaxation of the bulk, in our DFT code (3 atoms): 106 s on 16 vCPUs (AMD EPYC).", "PBEsol single points of the bicrystal and the perfect crystal, in our DFT code (42 atoms): 67 s on 16 vCPUs (AMD EPYC).", "PBEsol single point of the cleaved cell, in our DFT code (42 atoms): 69 s on 16 vCPUs (AMD EPYC).", "RPBE relaxation of the bulk, in our DFT code (3 atoms): 105 s on 16 vCPUs (AMD EPYC).", "RPBE single points of the bicrystal and the perfect crystal, in our DFT code (42 atoms): 67 s on 16 vCPUs (AMD EPYC).", "RPBE single point of the cleaved cell, in our DFT code (42 atoms): 66 s on 16 vCPUs (AMD EPYC).", "r²SCAN single points of the bicrystal and the perfect crystal, in our DFT code (168 atoms): 308 s on 32 vCPUs (AMD EPYC)."]}